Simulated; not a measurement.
{"material": "P6₃/mmc CuS(0001) on P-3m1 Ge₂Sb₂Te₅(0001)", "family": "metals on semiconductors and insulators", "design": {"substrate": "Ge2Sb2Te5", "film": "CuS", "fit": 1}, "method": "One abrupt interface between two stoichiometric slabs in vacuum, at 0 K, with the film strained to the substrate. Indices are on the axes of each space group's standard setting. Each crystal was relaxed beforehand in r²SCAN+rVV10 in VASP. The learned potential PET-MAD ranked its faces and endings, and with D3 chose the arrangement, and but for magnetic metals and some other magnets set the film's thinning and inner displacements and each slab's far face, which DFT holds as they are. r²SCAN+rVV10 in our DFT code (PAW, 480 eV, dipole correction) relaxed up to 6 Å on each side of the interface, and the same atoms of each slab alone, for up to three pairs of endings. The values are those of the pair whose joined cell has the lowest energy in that DFT, once their unlike far faces are allowed for. The joined cells have the same atoms, and what one far face costs more than another is taken from single points of the same method, on slabs as wide as one repeat of the ending, which have those far faces, as the potential relaxed them, under the same top. Band edges are those of the unstrained bulk crystals in HSE06, plus any spin–orbit shift, lined up by the atoms' potentials in each slab's middle, and followed to the interface along any field there. The spin–orbit shifts of Ge₂Sb₂Te₅ are HSE06's own, on that build. They're how far the whole zone's edges move, against the mean potential, when the coupling is turned on.", "check_against_measurements": {"summary": "The barriers were compared with published measurements on 249 pairs, whatever face was measured and with a pair's two barriers related by its measured gap, and were 0.45 eV off for electrons and 0.53 for holes (root mean square), with the largest misses on wide gaps. Their differences between two substrates under one metal beat predicting none, though for electrons only narrowly without the gaps of over 5 eV, but those between two metals on one substrate didn't: they were 0.44 eV off against 0.38, though 70% of those measured at 0.2 eV or more had the right sign. The works were compared with those of 62 pairs, mostly from liquid drops on ceramics or glass and then raised by 28% (the median by which the solid metals' calculated surface energies exceed their liquids' measured surface tensions), and were 0.76 J/m² too high on average, most of all on nitrides, SiC and diamond, and their differences were worse than predicting none (1.04 against 0.54 J/m²). The dipole is unchecked. Where two metals' barriers were calculated to differ by 0.65 eV or more, the measured difference was typically a third of that, so a ranking of metals is the calculation's, and may not hold in real contacts. The 25 electron barriers that were calculated at 0.6 eV or less, with 1.5 eV or more for holes, were 0.5 eV too low on average. About a fifth of the library was added after this comparison: most of its magnets, ordered alloys and semimetals, every crystal of over 24 atoms, and those with Pr, Nd or a noble gas. Eleven electron barriers with those metals, seven of them Cr's, were then 0.77 eV off, or 0.43 without Cr on BN, which was 2.2 eV too low. Three more were stopped unfinished.", "properties": {"electron barrier": {"bar": "missed, with an error in a change of substrate of 0.63 eV, against a bar of 0.40 and 1.31 for predicting no change", "least_change_taken_as_resolved": "0.65 eV"}, "hole barrier": {"bar": "missed, with an error in a change of substrate of 0.80 eV, against a bar of 0.40 and 1.71 for predicting no change", "least_change_taken_as_resolved": "0.8 eV"}}, "failed": {"a barrier's change between two metals on one substrate": "an error of 0.44 eV, against a bar of 0.40 and 0.38 for predicting no change", "work of separation": "an error in a change of 1.04 J/m², against a bar of 0.45 and 0.54 for predicting no change"}}, "known_limit": "Against measurements of liquid metals on crystals with a gap, this method's works of separation did worse than predicting no change. They are those of ideal, clean faces, and can be many times the measured ones, above all on diamond, SiC and nitrides.", "warnings": ["Ge₂Sb₂Te₅ is a small ordered cell, which stands for a crystal whose mixed atoms are usually disordered. Its gap and band edges may differ from a random one's by a few tenths of an eV.", "Nothing tests how far the two crystals would react in time, or whether this interface could be grown. Other faces, endings or oxygen contents can give very different values."], "caution": "Some of these results are doubtful; see the notes after them.", "substrate": {"formula": "Ge2Sb2Te5", "space_group": "P-3m1", "lattice_lengths_A": [4.243, 4.243, 17.33], "face": "(0001)", "cells_in_the_ending": 1, "outer_planes_before_relaxing": "Te, Sb at 1.7 Å", "on_the_relaxed_bare_face": "each element's outermost atom lies at a depth of 0.0 Å for Te, 1.7 Å for Sb and 5.4 Å for Ge", "hse06_gap_eV": 0.3, "r2scan_rvv10_gap_without_spin_orbit_coupling_eV": 0.37, "spin_orbit_coupling_included": true, "bare_ionisation_energy_eV": 4.65, "bare_electron_affinity_eV": 4.34}, "film": {"formula": "CuS", "space_group": "P6_3/mmc", "lattice_lengths_A": [3.755, 3.755, 16.253], "face": "(0001)", "cells_in_the_ending": 1, "outer_planes_before_relaxing": "CuS, Cu at 2.3 Å", "on_the_relaxed_bare_face": "each element's outermost atom lies at a depth of 0.0 Å for Cu and 0.1 Å for S", "note": "The lattice lengths are the unstrained crystal's, and the bare levels the strained film's.", "bare_work_function_eV": 5.41}, "fit": "4 cells of CuS(0001) on 3 of Ge₂Sb₂Te₅(0001), with [2-1-10] along [1-100], in 46.8 Å² and 102 atoms; the film is strained by −2.1% and −2.1% in the plane and +1.1% along its normal", "values": {"electron_barrier_eV": 0.33, "hole_barrier_eV": -0.03, "work_of_separation_J_per_m2": 0.4, "shortest_distance_across_A": 2.81, "interface_dipole_eV": 0.73}, "standard_errors": {"electron_barrier_eV": 0.2, "hole_barrier_eV": 0.2, "interface_dipole_eV": 0.2}, "definitions": {"electron_barrier_eV": "The substrate's conduction edge less the Fermi level.", "hole_barrier_eV": "The Fermi level less the substrate's valence edge.", "work_of_separation_J_per_m2": "The energy to part the interface into two relaxed slabs, with the film still strained.", "shortest_distance_across_A": "The shortest distance between an atom of the substrate and one of the film.", "interface_dipole_eV": "How far joining raises the film's levels against the substrate's, from where a common vacuum level puts them.", "standard_errors": "Rough allowances for tied endings, a field in a slab, charge in r²SCAN's bands or a semimetal's gap on the k-mesh. They aren't statistical, and leave out the method's own error."}, "search": ["the learned potential PET-MAD, with D3's dispersion, relaxed 32 placings of 2 pairs of endings, and has a work of separation of 0.49 J/m² for this one", "Ge₂Sb₂Te₅ ends, before relaxing and in one cell of its face, in Te, Sb at 1.7 Å", "CuS ends, before relaxing and in one cell of its face, in CuS, Cu at 2.3 Å"], "other_endings": null, "bonding": "shortest distance across 2.81 Å (Cu–Te, the film's atom first); contacts within 1.17 times their covalent radii and 0.7 Å of both atoms' shortest: Cu–Te 6.4 per nm² at 2.81–2.93 Å", "structure": {"cell_A": [[0.0, 7.35, 0.0], [-6.365, -3.675, 0.0], [0.0, 0.0, 61.44]], "symbols": "Te Sb Te Ge Te Ge Te Sb Te Te Sb Te Ge Te Ge Te Sb Te Te Sb Te Ge Te Ge Te Sb Te Te Sb Te Ge Te Ge Te Sb Te Te Sb Te Ge Te Ge Te Sb Te Te Sb Te Ge Te Ge Te Sb Te Cu S S Cu Cu S Cu S S Cu Cu S Cu S S Cu Cu S Cu S S Cu Cu S Cu S S Cu Cu S Cu S S Cu Cu S Cu S S Cu Cu S Cu S S Cu Cu S", "substrate_atoms": 54, "positions_from_the_learned_potential_A": [[-2.12, 1.23, 6.53], [-4.24, 0.0, 8.24], [-4.24, 2.45, 10.25], [-2.12, 1.22, 11.91], [-4.24, -0.0, 13.63], [-4.24, 2.45, 15.35], [-2.12, 1.22, 17.01], [-4.24, -0.0, 19.04], [-4.24, 2.45, 20.74], [-2.12, 1.22, 23.85], [-4.24, -0.0, 25.55], [-4.24, 2.45, 27.58], [-2.12, 1.22, 29.24], [-4.24, -0.0, 30.96], [-4.24, 2.45, 32.68], [-2.15, 1.2, 34.33], [-4.24, -0.01, 36.34], [-4.21, 2.55, 38.07], [-4.24, -2.45, 6.53], [-6.36, -3.67, 8.24], [-6.36, -1.22, 10.25], [-4.24, -2.45, 11.91], [0.0, 0.0, 13.63], [0.0, 2.45, 15.35], [-4.24, -2.45, 17.01], [0.0, 0.0, 19.04], [0.0, 2.45, 20.74], [-4.24, -2.45, 23.85], [0.0, 0.0, 25.55], [0.0, 2.45, 27.58], [-4.24, -2.45, 29.24], [0.0, 0.0, 30.96], [0.0, 2.45, 32.68], [-4.26, -2.41, 34.33], [-0.0, 7.35, 36.37], [-0.08, 2.44, 38.08], [-6.36, 1.23, 6.53], [-2.12, 3.68, 8.24], [-2.12, -1.22, 10.25], [-6.36, 1.22, 11.91], [-2.12, 3.67, 13.63], [-2.12, 6.12, 15.35], [-6.36, 1.22, 17.01], [-2.12, 3.67, 19.04], [-2.12, 6.12, 20.74], [-6.36, 1.22, 23.85], [-2.12, 3.67, 25.55], [-2.12, 6.12, 27.58], [-6.36, 1.22, 29.24], [-2.12, 3.67, 30.96], [-2.12, 6.12, 32.68], [-6.34, 1.22, 34.33], [-2.12, 3.68, 36.36], [-2.07, 6.06, 38.08], [-2.1, 3.61, 54.91], [-3.16, 1.77, 54.64], [-3.15, 1.8, 52.46], [-1.03, 1.8, 51.73], [-2.07, 3.63, 49.42], [-1.01, 1.8, 49.42], [-1.01, 1.8, 47.09], [-3.13, 1.8, 46.36], [-3.14, 1.8, 44.27], [-2.07, 3.62, 43.49], [-0.93, 1.86, 40.75], [-2.09, 3.63, 41.24], [-2.1, -0.06, 54.91], [-3.16, 5.45, 54.64], [-3.15, 5.47, 52.46], [-1.03, 5.47, 51.73], [-2.07, -0.04, 49.42], [-1.01, 5.47, 49.42], [-1.01, 5.47, 47.09], [-3.13, 5.47, 46.36], [-3.12, 5.46, 44.27], [-2.07, -0.04, 43.52], [-1.11, 5.51, 40.79], [-2.05, 0.06, 41.27], [-5.28, 1.78, 54.91], [-6.34, -0.06, 54.64], [-6.33, -0.04, 52.46], [-4.21, -0.04, 51.73], [-5.25, 1.8, 49.42], [-4.19, -0.04, 49.42], [-4.19, -0.04, 47.09], [-6.31, -0.04, 46.36], [-6.32, -0.07, 44.27], [-5.27, 1.78, 43.52], [-4.2, -0.06, 41.11], [-5.35, 1.76, 41.27], [-5.28, -1.9, 54.91], [-6.34, 3.61, 54.64], [-6.33, 3.64, 52.46], [-4.21, 3.64, 51.73], [-5.25, -1.88, 49.42], [-4.19, 3.63, 49.42], [-4.19, 3.63, 47.09], [-6.31, 3.63, 46.36], [-6.32, 3.62, 44.27], [-5.24, -1.9, 43.51], [-4.19, 3.51, 40.69], [-5.18, -1.97, 41.26]], "relaxed_positions_A": [[-2.12, 1.23, 6.53], [-4.24, 0.0, 8.24], [-4.24, 2.45, 10.25], [-2.12, 1.22, 11.91], [-4.24, 0.0, 13.63], [-4.24, 2.45, 15.35], [-2.12, 1.22, 17.01], [-4.24, 0.0, 19.04], [-4.24, 2.45, 20.74], [-2.12, 1.22, 23.85], [-4.24, 0.0, 25.55], [-4.24, 2.45, 27.58], [-2.12, 1.22, 29.24], [-4.24, 0.0, 30.96], [-4.24, 2.45, 32.68], [-2.14, 1.2, 34.34], [-4.24, -0.01, 36.31], [-4.21, 2.53, 38.08], [-4.24, -2.45, 6.53], [-6.36, -3.67, 8.24], [-6.36, -1.22, 10.25], [-4.24, -2.45, 11.91], [0.0, 0.0, 13.63], [0.0, 2.45, 15.35], [-4.24, -2.45, 17.01], [0.0, 0.0, 19.04], [0.0, 2.45, 20.74], [-4.24, -2.45, 23.85], [0.0, 0.0, 25.55], [0.0, 2.45, 27.58], [-4.24, -2.45, 29.24], [0.0, 0.0, 30.96], [0.0, 2.45, 32.68], [-4.26, -2.42, 34.34], [-0.0, 7.35, 36.38], [-0.08, 2.44, 38.08], [-6.36, 1.23, 6.53], [-2.12, 3.68, 8.24], [-2.12, -1.22, 10.25], [-6.36, 1.22, 11.91], [-2.12, 3.67, 13.63], [-2.12, 6.12, 15.35], [-6.36, 1.22, 17.01], [-2.12, 3.67, 19.04], [-2.12, 6.12, 20.74], [-6.36, 1.22, 23.85], [-2.12, 3.67, 25.55], [-2.12, 6.12, 27.58], [-6.36, 1.22, 29.24], [-2.12, 3.67, 30.96], [-2.12, 6.12, 32.68], [-6.33, 1.22, 34.34], [-2.12, 3.68, 36.37], [-2.08, 6.06, 38.08], [-2.11, 3.6, 54.94], [-3.17, 1.76, 54.67], [-3.16, 1.78, 52.49], [-1.04, 1.78, 51.76], [-2.08, 3.62, 49.45], [-1.02, 1.78, 49.45], [-1.02, 1.78, 47.12], [-3.14, 1.78, 46.39], [-3.14, 1.8, 44.3], [-2.08, 3.62, 43.51], [-0.93, 1.85, 40.74], [-2.08, 3.63, 41.26], [-2.11, -0.08, 54.94], [-3.17, 5.43, 54.67], [-3.16, 5.46, 52.49], [-1.04, 5.46, 51.76], [-2.08, -0.05, 49.45], [-1.02, 5.46, 49.45], [-1.02, 5.46, 47.12], [-3.14, 5.46, 46.39], [-3.12, 5.47, 44.29], [-2.07, -0.04, 43.54], [-1.11, 5.51, 40.79], [-2.05, 0.06, 41.3], [-5.29, 1.76, 54.94], [-6.35, -0.08, 54.67], [-6.34, -0.05, 52.49], [-4.22, -0.05, 51.76], [-5.26, 1.78, 49.45], [-4.2, -0.06, 49.45], [-4.2, -0.06, 47.12], [-6.32, -0.06, 46.39], [-6.32, -0.06, 44.29], [-5.27, 1.78, 43.54], [-4.19, -0.06, 41.13], [-5.35, 1.76, 41.3], [-5.29, -1.91, 54.94], [-6.35, 3.6, 54.67], [-6.34, 3.62, 52.49], [-4.22, 3.62, 51.76], [-5.26, -1.89, 49.45], [-4.2, 3.62, 49.45], [-4.2, 3.62, 47.12], [-6.32, 3.62, 46.39], [-6.32, 3.62, 44.3], [-5.24, -1.9, 43.53], [-4.19, 3.52, 40.71], [-5.18, -1.97, 41.29]], "largest_force_eV_per_A": 0.014}, "notes_on_the_results": {"warnings": ["Spin–orbit coupling may close or invert Ge₂Sb₂Te₅'s gap, so its edges may be out by a few tenths of an eV.", "The Fermi level has reached r²SCAN's own valence band, whose carriers hold it back, so the barriers are less sure. The edges are read just behind the relaxed atoms.", "A negative barrier's size isn't reliable, since the edges were corrected after the charge had settled, and the k-mesh misses the band's extremum. It means that there is little or no barrier, and that the other is about the gap.", "The comparison with measurements ranked the pairs of endings by their works of separation less the learned potential's costs of cutting their faces, and wasn't repeated with this ranking.", "The comparison with measurements had no search of the whole zone, and took every spin–orbit shift from r²SCAN, so it doesn't test how the edges of Ge₂Sb₂Te₅ are found here."], "why_null": "Values of other_endings that aren't known to be sound are left out."}, "run_times": ["structure search with the learned potential PET-MAD and D3 (102 atoms): 153 s on 16 vCPUs (AMD EPYC).", "r²SCAN+rVV10 potentials and edges of a bulk crystal in our DFT code (9 atoms): 9 s on 16 vCPUs (AMD EPYC).", "HSE06 band edges of a bulk crystal in our DFT code (9 atoms): 17 s on 16 vCPUs (AMD EPYC).", "r²SCAN+rVV10 relaxation of a slab in our DFT code, 5 runs (48 to 102 atoms): 49 to 343 s each on 16 vCPUs (AMD EPYC).", "r²SCAN+rVV10 single point of a slab in our DFT code, 5 runs (48 to 102 atoms): 60 to 382 s each on 16 vCPUs (AMD EPYC, Intel Xeon).", "r²SCAN+rVV10 single points of two or three slabs that differ in their far faces, for the ranking, in our DFT code (12 to 24 atoms): 67 s on 16 vCPUs (Intel Xeon).", "HSE06 band edges of Ge₂Sb₂Te₅, at listed points and over the zone, in our DFT code (9 atoms): 21 s on 16 vCPUs (Intel Xeon).", "HSE06 band edges of Ge₂Sb₂Te₅ over the zone, without and with spin–orbit coupling, each started from r²SCAN, in our DFT code (9 atoms): 351 s on 16 vCPUs (Intel Xeon)."]}